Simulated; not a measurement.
{"formula": "La5As4Se", "space_group": "C2/m", "property": "orbital make-up of the electronic states", "method": {"name": "r²SCAN+rVV10, with Löwdin's projections of the states", "program": "our DFT code", "known_error": "In our tests on 61 crystals, our DFT code and VASP agreed within 0.05 eV on a centre and 1 point on a share nine times in ten, but another choice of orbitals often changes a share by 10 to 60% of itself, and typically moves a centre by 0.1 eV, or by 0.3 for an early metal's d and 0.7 for a metal's p."}, "notes": ["Our DFT code projects the states on free atoms' orbitals, made orthogonal by Löwdin's method, and our own script averages over energy, so counts and shares are approximate.", "A shell's centre is the mean energy of the middle 80% of its filled states, over all its element's atoms, and its marks are the means around their 10% and 90% points. Its count includes its share of the bonds, so a formally empty shell has one too.", "Energies are from the Fermi level, and states are counted down to −12 eV, or −17 for La 5d, As 4s, As 4p and Se 4p. A shell may have gaps between its marks, so its centre is a mean and needn't be a level. Weight in a distant band can pull a mark far out, and the centre too.", "Densities of states are of both spins, and are converged to about 5%, except beside narrow peaks and in dips. Those at the Fermi level are averaged over about 0.1 eV, so beside a steep edge they take in its tail.", "The rest of the states lies in shells that aren't named, such as most elements' outer s, or in no orbital, as between the atoms. Most metals' empty p shells aren't projected on, so their neighbours' counts and shares take in part of that weight.", "The d shell of La is wide enough to take in part of the neighbours' states, so its weight in the filled states and at the Fermi level can be too high.", "The f shell of La is empty in the free atom, so its count is mixed in from other states, and its weight in the filled states and at the Fermi level depends much on the projection.", "These states are calculated without spin–orbit coupling, which would split Se 4p."], "values": {"filled_shells": {"La 5d": {"electrons_per_atom": 1.9, "centre_eV": null, "lower_mark_eV": null, "upper_mark_eV": -1.1}, "La 4f": {"electrons_per_atom": 0.2, "centre_eV": -2.07, "lower_mark_eV": -4.9, "upper_mark_eV": -0.9}, "As 4s": {"electrons_per_atom": 1.5, "centre_eV": -10.28, "lower_mark_eV": -10.6, "upper_mark_eV": -10.0}, "As 4p": {"electrons_per_atom": 3.8, "centre_eV": -2.3, "lower_mark_eV": -3.2, "upper_mark_eV": -1.6}, "Se 4p": {"electrons_per_atom": 4.5, "centre_eV": -3.99, "lower_mark_eV": -4.4, "upper_mark_eV": -2.8}}, "states_at_the_fermi_level_per_eV_per_atom": 0.24, "mean_states_per_eV_per_atom_in_ranges_from_the_fermi_level": {"−1.5 to 0 eV": 0.15, "−0.3 to 0 eV": 0.19, "0 to 0.3 eV": 0.29, "0 to 1.5 eV": 0.59}, "shares_at_the_fermi_level_percent": {"La 5d": 75, "As 4p": 10, "La 4f": 10, "Se 4p": 2, "the rest": 3}, "states_at_the_fermi_level_per_eV_per_atom_of_its_element": {"La 5d": 0.36, "La 4f": 0.047, "As 4s": 0.001, "As 4p": 0.06, "Se 4p": 0.036}}, "structure": {"cell": {"a": 14.439, "b": 4.354, "c": 10.659, "beta": 119.51}, "sites": [["La", "2a", 0, 0, 0], ["La", "4i", 0.2023, 0, 0.8042], ["La", "4i", 0.3976, 0, 0.6033], ["As", "4i", 0.2012, 0, 0.3016], ["As", "4i", 0.4008, 0, 0.1025], ["Se", "2c", 0, 0, 0.5]], "relaxed_in": "r²SCAN+rVV10", "starting_structure": "a guess, made by putting other elements into another crystal's structure, and relaxing or resizing it with learned potentials"}, "ground_state": {"method": "r²SCAN+rVV10", "program": "our DFT code", "energy_above_hull_meV_per_atom": 1, "magnetic_order": "none"}, "notes_on_the_results": {"notes": ["Part of La 5d lies far down, among the s bands, which pull its lower mark down to −8.5 eV, and can pull its centre too, which comes out at −2.91 eV, so neither is given as a value.", "Within 1.5 eV of the Fermi level the density of states, per eV and atom and averaged over about 0.1 eV, is highest (1.17) at the upper end of that range. Unaveraged, it is under 0.002, as in a gap or a very light band, from about −1.03 to −0.83 eV."]}, "run_times": {"this_property": ["Our DFT code, r²SCAN+rVV10 single point with density of states (10 atoms, 9×9×9 k-mesh, 16×16×16 k-mesh for the density of states): 4.1 min on 16 vCPUs (AMD EPYC)."]}}